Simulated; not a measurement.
{"formula": "Ti5Ga2As2", "space_group": "Cmce", "property": "plasma frequency and Fermi velocity", "method": {"name": "r²SCAN", "program": "The DFT code and BoltzTraP2 26.3.1", "known_error": "In our tests on 28 metals, its plasma frequencies missed the measured ones by 13% in the median and were mostly too high, most of all in the magnets Fe and FeSn, at 1.7 and 2.6 times the measured."}, "notes": ["BoltzTraP2 interpolated the bands from 1376 irreducible k-points. The sums over the Fermi surface are at 300 K, without spin–orbit coupling. The plasma frequency is Drude's, unscreened. All electrons are taken to have one mean free path λ, which isn't calculated. Correlations that make electrons heavier are left out.", "These are the figures of the magnetic order that is given, and can change much with that order."], "caution": "The crystal's structure or ground state is in some doubt; see the notes after the results.", "values": {"plasma_frequency_eV": 2.04, "rms_fermi_velocity_1e5_m_per_s": 2.11, "resistivity_times_mean_free_path_1e-16_ohm_m2": 26.5, "lowest_plasma_frequency_eV": 1.68, "highest_plasma_frequency_eV": 2.44, "resistivity_times_mean_free_path_along_best_axis_1e-16_ohm_m2": 19.3, "resistivity_times_mean_free_path_along_worst_axis_1e-16_ohm_m2": 37.1}, "structure": {"cell": {"a": 12.805, "b": 6.817, "c": 6.752}, "sites": [["Ti", "4a", 0, 0, 0], ["Ti", "16g", 0.1381, 0.1674, 0.3322], ["Ga", "8f", 0, 0.1319, 0.6298], ["As", "8d", 0.2022, 0, 0]], "relaxed_in": "r²SCAN", "starting_structure": "a guess, made by putting other elements into a known structure and scaling its cell"}, "ground_state": {"method": "r²SCAN", "program": "dft", "energy_above_hull_meV_per_atom": 8, "magnetic_order": "antiferromagnetic", "kind_of_order_is_decided_in_this_method": false}, "notes_on_the_results": {"notes": ["The plasma frequency is 2.44 eV along a, 1.91 along c and 1.68 along b, with a root mean square of 2.04. On their own k-mesh, these sums have 0.59 states per eV and atom at the Fermi level.", "The resistivity times λ is 19.3 × 10⁻¹⁶ Ω m² along a, 29.0 along c and 37.1 along b, with a harmonic mean of 26.5.", "The remaining notes are on the crystal's structure and ground state.", "The magnetic order is undecided, since the lowest states are too close to rank with confidence. DFT often gives a metal weak moments that the real one lacks, so this one's may not be real."]}, "run_times": {"this_property": ["r²SCAN single point with band energies, 9 runs (18 atoms, 336 k-points, spin-polarised): from 58 s (bands at 458 k-points) to 3.8 min (bands at 512 k-points) on 16 vCPUs, summing to 20 min.", "BoltzTraP2, band interpolation and Boltzmann transport, 4 runs (18 atoms, 20 bands): from 4 s (78 irreducible k-points) to 12 s (1,376 irreducible k-points) on 4 vCPUs (Intel Xeon), summing to 26 s.", "Together these used 5.3 vCPU-hours."]}}